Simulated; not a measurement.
{"series": "Rh clusters on Ru(0001), with a full layer of H in fcc hollows", "what_changes": "the number of atoms", "about": "These values are gathered from the members' own records, and the series may have further members that aren't given here. A pair of members is compared in the methods that have both. The methods disagree on it if two put it in opposite orders, each by more than any stated margin, and it's otherwise too close to tell if one is within that margin. Signs are counted likewise. A percentage is null where the mean size is within the margin. Agreement between methods doesn't show that they're right.", "quantities": [{"quantity": "energy per atom over the bulk metal, in eV", "methods_and_checks": ["Slab DFT in our DFT code, on the lowest flat and heaped clusters that a search with learned potentials and DFT found. Each semilocal method relaxed those, and any hybrid's or VASP's values are single points. A positive binding is a gain. One that breaks or much stretches a bond of the slab counts as reacted, and is used only where no other was found, or where most clusters react. A cluster is heaped if an atom sits on top of others, or stands over 1.2 Å above one and clearly further from the slab, so an upright one counts. Any other is called flat, and can be tilted, puckered or even three-dimensional. Either may be a saddle. This method missed our own marks against measurements. In r²SCAN+rVV10, dimers' binding on metals had a median error of 47% (0.09 eV; always guessing the measured median gives 34%), too strong in 6 of 14, with the right sign in 10 of 11 changes over 0.1 eV. Lone atoms' binding, nearly all on metals, had a median error of 26% (0.53 eV; always guessing the measured median gives 15%), too strong in 21 of 26, with the right sign in 48 of 62 changes over 0.1 eV. Whether the flat cluster of six is the lower gave the observed wetting in 50 of 59 pairs, and wrongly said 'wets' in 9 and 'does not wet' in 0, while guessing that metals alone are wetted gets 50. No nitride, silica or passivated face was among these. The search can miss a form's lowest cluster, and the slab, its mesh or a sheet's cell can be too small. A search of twice the effort from another seed, on 25 random pairs whose surface mostly stays intact, ended over 0.1 eV lower for 8 of 129 structures and as much higher for 1 (by at most 1.2 eV, or 11% of that one's binding against free atoms). It found 6 forms that the first hadn't, and missed 3. With a denser mesh (and a metal one layer thicker) or a wider sheet, the binding per atom of 12 clusters of four against free atoms moved by at most 0.09 eV (2%). Heaped less flat moved by at most 0.11 eV (10% of its mean size), but for one case whose new search missed the lowest heap, by 2.0 eV."], "members": [{"member": "2 atoms", "note": "The surface reacts, and a lower structure may well have been missed.", "r²SCAN+rVV10": 1.29, "RPBE": 1.02, "PBEsol": 1.32}, {"member": "3 atoms", "note": "The surface reacts, and a lower structure may well have been missed.", "r²SCAN+rVV10": 1.03, "RPBE": 0.83, "PBEsol": 1.05}], "agreement": {"margin": 0.04, "all methods": {"on_each_member's_sign": {"agree": 2, "disagree": 0}, "on_each_pair's_order": {"agree": 1, "disagree": 0}}, "RPBE against r²SCAN+rVV10": {"on_each_member's_sign": {"agree": 2, "disagree": 0}, "on_each_pair's_order": {"agree": 1, "disagree": 0}, "mean_difference": -0.235, "mean_absolute_difference_as_percent_of_the_mean_size": 20.3, "mean_absolute_difference_in_changes_between_members_as_percent_of_their_mean_size": 26.9}, "PBEsol against r²SCAN+rVV10": {"on_each_member's_sign": {"agree": 2, "disagree": 0}, "on_each_pair's_order": {"agree": 1, "disagree": 0}, "mean_difference": 0.025, "mean_absolute_difference_as_percent_of_the_mean_size": 2.2, "mean_absolute_difference_in_changes_between_members_as_percent_of_their_mean_size": 3.8}}}]}